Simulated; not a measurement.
{"reaction": "AlH(CH3)2 + SiH2 → AlH(SiH2CH3)(CH3)", "what": "Insertion in the gas: SiH2 inserts into the Al–CH3 bond.", "about": "One reaction of two uncharged molecules in the gas. The first is a precursor for atomic layer or chemical vapour deposition, a fragment of one or the product of its earlier exchanges, and the other a co-reactant, etchant, by-product or radical that it may meet. Such reactions run where doses overlap, and are only analogues of those on a surface. The reaction was listed by rule, so the same pair may react faster in another way, and its molecules may never have been made. Each is taken as a monomer, though some, such as BH3 and many of Al's, dimerise. Formulas show which atoms are joined, and no multiple bonds.", "method": {"program": "PySCF 2.15.1, in Gaussian basis sets with density fitting. Elements beyond Kr have scalar-relativistic core potentials, and lighter ones no relativity.", "search": "The learned potential OrbMol-v2 searched each molecule's shapes, conformers and spins. It sought the path from random guesses with the bonds half made, and by drawing the free molecules together, and followed each saddle down on both sides. Isomers of one complex are taken to interconvert freely.", "structures": "The lowest few forms of each molecule and the lowest path's saddles were relaxed in ωB97X-D3(BJ), in def2-TZVP with def2-SVP on C and H. So were that path's intermediates, and the reactants' complex and the deepest one where the potential binds them by over 34 kJ/mol, in one whole spin. That functional also gave the harmonic vibrations (by finite differences), the dipoles, the Mayer bond orders and the Hirshfeld charges, whose free atoms are spherical, spin-restricted Hartree–Fock ones.", "energies": "Single points on those structures in def2-TZVPD, with no counterpoise correction. ωB97M-V is the main method, and each molecule has the spin that is lowest in it. Open shells are unrestricted, and so is a singlet saddle, pair's complex or molecule with a partly filled d shell, where ωB97X-D3(BJ) finds that lower. Those states were tested for stability only in that functional, from which the others start. The d⁰ molecules of Cr, Ru and Os were tested too, unless a doubt says otherwise, but are taken as open shells only where all four functionals prefer that by 8 kJ/mol or more, since exact exchange favours it. Other singlet molecules are restricted and untested. r²SCAN has no exact exchange, and usually puts barriers too low. Spin–orbit coupling is left out, but for the levels of free O, OH and halogen atoms, which are from separate first-order PBE0 runs in our DFT code.", "CCSD(T)": "On restricted Hartree–Fock orbitals with a frozen core, in def2-TZVPP, plus MP2's change on going to def2-QZVPP. It isn't extrapolated to a complete basis. Transition metals' outer s and p shells, and the d shells of Ga to Br and In to I, are correlated in these valence bases with no counterpoise correction, which overbinds their saddles and complexes (by up to 26 kJ/mol, or 39%, in a few tests in MP2).", "thermal_terms": "Ideal gases at 1 bar, of rigid rotors with unscaled harmonic vibrations, each in one conformer. The entropy of modes under about 100 cm⁻¹ is damped by Grimme's formula. All the methods share these terms.", "rates": "Transition-state theory from the free reactants over each saddle, with Eckart's tunnelling. That is in series with their meeting, as hard spheres 5 Å across, and with the products' parting, by detailed balance with such a meeting (or for a single product, with its falling apart at kT/h). They're forward rates, in the limit of high pressure, with any complex in a steady state. An error of 10 kJ/mol changes one eightfold at 300 °C. The shared entropies' error can be tenfold too, and isn't in the spread."}, "known_errors": ["Against measurements on small molecules, ωB97M-V missed three of our five marks. Its reaction enthalpies are off by 7 kJ/mol on average (8%) in 27 cases with no transition metal, which passed, and by 20 (24%) in 14 with one, which missed. Its 16 rates of abstraction are off threefold on average, which passed. Its 12 other rates are off twentyfold, and their changes between like cases by 106%, which missed. The worst are its only two of transition metals: Ti(NMe2)4 with NH3 is ten million times too slow, for no known reason, and Fe(CO)4 with H2, which changes spin, 20,000 times too fast. Its 20 activation energies are off by 7 kJ/mol (42%), which missed. In that order CCSD(T), which lacks that Ti case, is off by 6%, 16%, elevenfold, eightfold and 21%. Four more cases have no calculated rate. Nearly all the rates are of silanes and germanes, and none is of Mo, W, Ru, Rh or Ir, nor of an exchange between centres, a silylation, an addition to an oxo or a transfer of O.", "In 47 random cases with a rate, most of them small, a separate search from other random starts gave one over ten times higher in 1 (2%), by 300,000 times, and over ten times lower in 2.", "DFT refines only the potential's lowest saddle for a stage, unless that fails. "], "molecules": {"AlH(CH3)2": {"spin": "singlet", "reacting_bonds": ["Al–C 1.95 Å, order 1.06"], "charges_e": ["Al +0.55"], "dipole_D": 0.75, "symmetry_number": 2}, "SiH2": {"spin": "singlet", "dipole_D": 0.27, "symmetry_number": 2}, "AlH(SiH2CH3)(CH3)": {"spin": "singlet", "reacting_bonds": ["Al–Si 2.44 Å, order 0.92", "Si–C 1.89 Å, order 1.10"], "charges_e": ["Al +0.45", "Si +0.14"], "dipole_D": 1.37, "symmetry_number": 1}}, "the_parted_bond_in_the_product": "Al–C 3.62 Å, order 0.00", "reaction_enthalpy_at_298_K_kJ_mol": {"ωB97M-V": -207.4, "PW6B95-D3(BJ)": -223.9, "PBE0-D3(BJ)": -239.5, "r²SCAN-D4": -239.9, "CCSD(T)": -215.4, "range": "32.5 kJ/mol, 14% of their mean size", "signs": "agree"}, "of_which_zero_point_kJ_mol": 18.7, "reaction_entropy_at_298_K_J_mol_K": -153.1, "ωB97M-V_reaction_free_energy_at_1_bar_kJ_mol": {"100 °C": -149.9, "200 °C": -134.3, "300 °C": -118.7, "400 °C": -103.2}, "paths": [{"whole_spin": "singlet", "tries": 64, "path": "The lowest found. A lower one may exist.", "stages": [{"no_barrier": "On the potential the free reactants can fall together into the product with no barrier. ωB97X-D3(BJ) single points at 24 places on that approach, from +1 to -256 kJ/mol over those molecules in their lowest spins, show none over 4 kJ/mol, though one between two of them wouldn't show, and that functional and basis tend to bind more than ωB97M-V does."}], "lowest_complexes_found": [{"what": "the reactants' complex", "enthalpy_over_the_free_reactants_at_298_K_kJ_mol": {"ωB97M-V": -179.2, "PW6B95-D3(BJ)": -194.3, "PBE0-D3(BJ)": -199.9, "r²SCAN-D4": -204.6, "range": "25.4 kJ/mol, 13% of their mean size", "signs": "agree"}, "entropy_at_298_K_J_mol_K": -159.1, "parting": ["Al–C 1.95 Å, order 1.09"], "forming": ["Al–Si 2.57 Å, order 0.51", "Si–C 3.88 Å, order 0.00"], "other_bonds_between_the_two": ["Al–H 1.80 Å, order 0.37", "H–Si 1.62 Å, order 0.58"], "charge_on_the_first_reactants_atoms_e": 0.09}]}], "rates": {"no_saddle": "The methods enter only by the reaction's free energy, so their agreement says nothing of the rate's error.", "°C": [100, 200, 300, 400], "log10_rate_constant_cm3_per_molecule_and_s": {"hard spheres": [-9.3, -9.3, -9.2, -9.2]}, "ωB97M-V_log10_chance_per_collision": [0.0, 0.0, 0.0, 0.0], "ωB97M-V_limited_at_300_°C_by": "the reactants' meeting, so this is only a ceiling, and the need to line up can make the real rate far lower"}, "doubts": ["A single product has to lose its energy in collisions, so at a reactor's low pressure the rate can be far lower, or the product may fall apart in another way."], "run_times": ["search over shapes, conformers and spins, with the learned potential OrbMol-v2, 3 runs (3 to 13 atoms): 13 to 26 s each on 4 vCPUs (AMD EPYC, Intel Xeon).", "ωB97X-D3(BJ) relaxations and vibrations, and single points in four functionals, in PySCF, 3 runs (3 to 13 atoms): 13 to 438 s each on 4 vCPUs (AMD EPYC).", "search for a reaction's path, with the learned potential OrbMol-v2 (13 atoms): 224 s on 16 vCPUs (AMD EPYC).", "ωB97X-D3(BJ) single points along a path, in PySCF (13 atoms): 124 s on 4 vCPUs (AMD EPYC).", "ωB97X-D3(BJ) relaxation of a complex, its vibrations, and single points in four functionals, in PySCF (13 atoms): 343 s on 4 vCPUs (AMD EPYC).", "CCSD(T) in a triple-zeta basis, and MP2 in that and a quadruple-zeta one, in PySCF, 2 runs (3 to 10 atoms): 7 to 158 s each on 4 vCPUs (AMD EPYC).", "CCSD(T) in a triple-zeta basis, and MP2 in that and a quadruple-zeta one, in PySCF (13 atoms): 336 s on 8 vCPUs (AMD EPYC)."]}